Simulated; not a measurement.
{"material": "P2₁/c As₂Se₃(010) on Cccm SrGa₂Te₄(010)", "family": "junctions of semiconductors and insulators", "design": {"substrate": "SrGa2Te4", "film": "As2Se3", "fit": 1}, "method": "One abrupt interface between two stoichiometric slabs in vacuum, at 0 K, with the film strained to the substrate. Indices are on the axes of each space group's standard setting. Each crystal was relaxed beforehand in r²SCAN+rVV10 in VASP. The learned potential PET-MAD ranked its faces and endings, and with D3 chose the arrangement, and but for magnetic metals and some other magnets set the film's thinning and inner displacements and each slab's far face, which DFT holds as they are. r²SCAN+rVV10 in our DFT code (PAW, 480 eV, dipole correction) relaxed up to 6 Å on each side of the interface, and the same atoms of each slab alone, for up to three pairs of endings. The values are those of the pair with the highest work of separation less the cost of its two cuts, which is the potential's less what the bare slabs gain in DFT. Band edges are those of the unstrained bulk crystals in HSE06, plus any spin–orbit shift from r²SCAN in VASP, lined up by the atoms' potentials in each slab's middle, and followed to the interface along any field there.", "check_against_measurements": {"summary": "The valence offsets were compared with published measurements on 103 pairs, whatever face was measured, and the conduction offsets on 40, many of them derived from measured gaps. They were 0.91 and 0.93 eV off (root mean square). Half of the valence offsets were within 0.38 eV, but 19 missed by over 1 eV, and the worst by 3.9 eV. Sorted afterwards, those with a face that is said to be made neutral by a partly filled plane, or with a warning of a field, did no better than predicting no change, and those with a gap of over 6 eV were about 1.2 eV off. The work and the dipole are unchecked. About a fifth of the library was added after this comparison: most of its magnets, ordered alloys and semimetals, every crystal of over 24 atoms, and those with Pr, Nd or a noble gas.", "properties": {"valence offset": {"bar": "missed, with a mean error in a change of 0.92 eV, against a bar of 0.35 and 1.76 for predicting no change", "least_change_taken_as_resolved": "0.95 eV"}, "conduction offset": {"bar": "missed, with a mean error in a change of 0.70 eV, against a bar of 0.35 and 1.42 for predicting no change", "least_change_taken_as_resolved": "0.95 eV"}}}, "known_limit": "Our DFT code often warns that a k-mesh, which is shifted off Γ, lacks the crystal's symmetry. For 107 bulk crystals with that warning, the HSE06 gaps were within 0.1 eV of VASP's. Its effect on the slabs is untested.", "warnings": ["Nothing tests how far the two crystals would react in time, or whether this interface could be grown. Other faces, endings or oxygen contents can give very different values."], "caution": "Some of these results are doubtful; see the notes after them.", "substrate": {"formula": "SrGa2Te4", "space_group": "Cccm", "lattice_lengths_A": [6.724, 11.68, 11.715], "face": "(010)", "cells_in_the_ending": 1, "outer_planes_before_relaxing": "Sr, Te₂ at 0.9 Å, Ga₄Te₄ at 2.9 Å (the cut goes through a plane of Sr₂, and leaves it partly filled, with Sr)", "on_the_relaxed_bare_face": "each element's outermost atom lies at a depth of 0.0 Å for Sr, 0.2 Å for Te and 2.1 Å for Ga", "hse06_gap_eV": 0.85, "r2scan_rvv10_gap_without_spin_orbit_coupling_eV": 0.66, "spin_orbit_coupling_included": true, "bare_ionisation_energy_eV": 4.14, "bare_electron_affinity_eV": 3.3}, "film": {"formula": "As2Se3", "space_group": "P2_1/c", "lattice_lengths_A": [4.306, 9.982, 12.828], "face": "(010)", "cells_in_the_ending": 1, "outer_planes_before_relaxing": "Se₂, As₂Se at 1.0 Å, As₂Se at 2.2 Å, Se₂ at 3.0 Å", "on_the_relaxed_bare_face": "each element's outermost atom lies at a depth of 0.0 Å for Se and 0.8 Å for As", "note": "The lattice lengths are the unstrained crystal's, and the bare levels the strained film's.", "hse06_gap_eV": 1.96, "r2scan_rvv10_gap_without_spin_orbit_coupling_eV": 1.47, "spin_orbit_coupling_included": true, "bare_ionisation_energy_eV": 5.65, "bare_electron_affinity_eV": 3.68}, "fit": "3 cells of As₂Se₃(010) on 2 of SrGa₂Te₄(010), with [101] along [001], in 157.5 Å² and 262 atoms; the film is strained by +4.1% and −3.4% in the plane and +0.7% along its normal", "values": {"valence_offset_eV": -1.22, "conduction_offset_eV": -0.1, "work_of_separation_J_per_m2": 0.32, "shortest_distance_across_A": 3.1, "interface_dipole_eV": 0.28, "alignment": "between types I and II, as the two conduction edges are nearly level"}, "standard_errors": {}, "definitions": {"valence_offset_eV": "The film's valence edge less the substrate's.", "conduction_offset_eV": "The film's conduction edge less the substrate's.", "work_of_separation_J_per_m2": "The energy to part the interface into two relaxed slabs, with the film still strained.", "shortest_distance_across_A": "The shortest distance between an atom of the substrate and one of the film.", "interface_dipole_eV": "How far joining raises the film's levels against the substrate's, from where a common vacuum level puts them."}, "search": ["the learned potential PET-MAD, with D3's dispersion, relaxed 32 placings, and has a work of separation of 0.38 J/m² for this one", "SrGa₂Te₄ ends, before relaxing and in one cell of its face, in Sr, Te₂ at 0.9 Å, Ga₄Te₄ at 2.9 Å (the cut goes through a plane of Sr₂, and leaves it partly filled, with Sr)", "As₂Se₃ ends, before relaxing and in one cell of its face, in Se₂, As₂Se at 1.0 Å, As₂Se at 2.2 Å, Se₂ at 3.0 Å"], "other_endings": [], "bonding": "shortest distance across 3.10 Å (Se–Te, the film's atom first); contacts within 1.17 times their covalent radii and 0.7 Å of both atoms' shortest: Se–Sr 3.8 per nm² at 3.28–3.48 Å", "structure": {"cell_A": [[0.0, 11.715, 0.0], [-13.447, 0.0, 0.0], [0.0, 0.0, 61.44]], "symbols": "Sr Te Te Ga Ga Te Te Te Te Ga Ga Te Te Sr Sr Te Te Ga Ga Te Te Te Te Ga Ga Te Te Sr Sr Te Te Ga Ga Te Te Te Te Ga Ga Te Te Sr Sr Te Te Ga Ga Te Te Te Te Ga Ga Te Te Sr Sr Te Te Ga Ga Te Te Te Te Ga Ga Te Te Sr Sr Te Te Ga Ga Te Te Te Te Ga Ga Te Te Sr Sr Te Te Ga Ga Te Te Te Te Ga Ga Te Te Sr Sr Te Te Ga Ga Te Te Te Te Ga Ga Te Te Sr Se Se As As Se Se As As Se Se Se Se As As Se Se As As Se Se Se Se As As Se Se As As Se Se Se Se As As Se Se As As Se Se Se Se As As Se Se As As Se Se Se Se As As Se Se As As Se Se Se Se As As Se Se As As Se Se Se Se As As Se Se As As Se Se Se Se As As Se Se As As Se Se Se Se As As Se Se As As Se Se Se Se As As Se Se As As Se Se Se Se As As Se Se As As Se Se Se Se As As Se Se As As Se Se Se Se As As Se Se As As Se Se Se Se As As Se Se As As Se Se", "substrate_atoms": 112, "positions_from_the_learned_potential_A": [[-6.72, 8.78, 6.95], [-1.48, 11.71, 7.09], [-5.24, 5.85, 7.09], [-3.24, 0.09, 9.06], [-3.48, 5.76, 9.06], [-4.92, 9.76, 9.29], [-4.94, 2.08, 9.08], [-1.8, 7.8, 9.29], [-1.78, 3.77, 9.07], [-6.63, 0.12, 9.25], [-0.09, 5.73, 9.25], [-1.67, 0.01, 11.19], [-5.05, 5.84, 11.19], [-3.36, 8.79, 12.08], [-3.36, 2.93, 12.08], [-4.97, 0.0, 12.97], [-1.76, 5.86, 12.97], [-0.01, 0.0, 14.91], [-6.72, 5.86, 14.91], [-1.68, 9.67, 15.0], [-1.68, 2.04, 15.0], [-5.04, 7.9, 15.0], [-5.04, 3.82, 15.0], [-3.35, 0.0, 15.08], [-3.37, 5.86, 15.08], [-5.12, 0.0, 17.03], [-1.61, 5.86, 17.03], [-6.72, 8.79, 17.92], [-6.72, 2.93, 17.92], [-1.61, 0.0, 18.81], [-5.12, 5.86, 18.81], [-3.37, 0.0, 20.75], [-3.35, 5.86, 20.75], [-5.04, 9.67, 20.84], [-5.04, 2.04, 20.84], [-1.68, 7.9, 20.84], [-1.68, 3.82, 20.84], [-6.72, 0.0, 20.92], [-0.01, 5.86, 20.92], [-1.76, 0.0, 22.87], [-4.97, 5.86, 22.87], [-3.36, 8.79, 23.76], [-3.36, 2.93, 23.76], [-5.03, 0.01, 24.59], [-1.75, 5.84, 24.54], [-0.12, 11.62, 26.4], [-6.64, 5.97, 26.47], [-1.79, 9.65, 26.68], [-1.71, 2.01, 26.61], [-4.95, 7.93, 26.73], [-5.0, 3.88, 26.65], [-3.42, 11.7, 26.71], [-3.29, 5.91, 26.73], [-5.2, 0.05, 28.63], [-1.4, 5.85, 28.55], [-6.78, 3.01, 29.31], [-13.44, 8.78, 6.95], [-8.2, 11.71, 7.09], [-11.97, 5.85, 7.09], [-9.96, 0.09, 9.06], [-10.21, 5.76, 9.06], [-11.64, 9.76, 9.29], [-11.66, 2.08, 9.08], [-8.52, 7.8, 9.29], [-8.51, 3.77, 9.07], [-13.35, 0.12, 9.25], [-6.82, 5.73, 9.25], [-8.4, 0.01, 11.19], [-11.77, 5.84, 11.19], [-10.09, 8.79, 12.08], [-10.09, 2.93, 12.08], [-11.69, 0.0, 12.97], [-8.48, 5.86, 12.97], [-6.73, 0.0, 14.91], [-13.44, 5.86, 14.91], [-8.4, 9.67, 15.0], [-8.4, 2.04, 15.0], [-11.77, 7.9, 15.0], [-11.77, 3.82, 15.0], [-10.08, 0.0, 15.08], [-10.09, 5.86, 15.08], [-11.84, 0.0, 17.03], [-8.33, 5.86, 17.03], [-13.45, 8.79, 17.92], [-13.45, 2.93, 17.92], [-8.33, 0.0, 18.81], [-11.84, 5.86, 18.81], [-10.09, 0.0, 20.75], [-10.08, 5.86, 20.75], [-11.77, 9.67, 20.84], [-11.77, 2.04, 20.84], [-8.4, 7.9, 20.84], [-8.4, 3.82, 20.84], [-13.44, 0.0, 20.92], [-6.73, 5.86, 20.92], [-8.48, 0.0, 22.87], [-11.69, 5.86, 22.87], [-10.09, 8.79, 23.76], [-10.09, 2.93, 23.76], [-11.73, 0.0, 24.53], [-8.41, 5.85, 24.53], [-6.8, 11.64, 26.52], [-13.36, 5.92, 26.41], [-8.47, 9.65, 26.73], [-8.47, 1.99, 26.64], [-11.72, 7.93, 26.61], [-11.73, 3.84, 26.56], [-10.14, 11.65, 26.68], [-10.07, 5.91, 26.6], [-12.02, 11.58, 28.5], [-8.31, 5.93, 28.5], [-13.36, 2.9, 29.31], [-9.69, 11.46, 54.49], [-9.69, 6.37, 54.31], [-11.26, 1.42, 53.71], [-11.27, 4.72, 53.54], [-7.57, 8.9, 53.35], [-9.82, 3.03, 52.58], [-9.05, 10.55, 52.37], [-8.99, 7.3, 52.22], [-7.46, 0.5, 51.62], [-7.43, 5.62, 51.41], [-11.38, 9.2, 49.48], [-11.35, 2.64, 49.17], [-9.84, 7.52, 48.65], [-9.78, 4.29, 48.4], [-8.99, 0.1, 48.36], [-11.24, 5.95, 47.41], [-7.53, 10.14, 47.36], [-7.59, 1.66, 47.11], [-9.11, 8.5, 46.59], [-9.14, 3.33, 46.28], [-9.43, 11.42, 44.45], [-9.45, 6.26, 44.15], [-10.98, 1.38, 43.62], [-11.02, 4.61, 43.38], [-7.33, 8.8, 43.31], [-9.57, 2.94, 42.38], [-8.79, 10.47, 42.33], [-8.73, 7.23, 42.09], [-7.21, 0.4, 41.56], [-7.18, 5.55, 41.25], [-11.38, 9.2, 39.44], [-11.35, 2.64, 39.12], [-9.84, 7.52, 38.6], [-9.78, 4.29, 38.35], [-8.99, 0.1, 38.31], [-11.24, 5.95, 37.36], [-7.53, 10.14, 37.31], [-7.59, 1.66, 37.06], [-9.11, 8.5, 36.54], [-9.14, 3.33, 36.24], [-9.8, 11.3, 34.21], [-9.91, 6.43, 34.0], [-11.31, 1.4, 33.72], [-11.45, 4.71, 33.34], [-7.76, 8.85, 32.84], [-9.92, 3.01, 32.53], [-9.26, 10.55, 31.98], [-9.15, 7.13, 31.83], [-7.59, 0.51, 31.37], [-7.5, 5.36, 31.5], [-0.72, 11.46, 54.49], [-0.73, 6.37, 54.31], [-2.29, 1.42, 53.71], [-2.31, 4.72, 53.54], [-12.05, 8.9, 53.35], [-0.85, 3.03, 52.58], [-0.09, 10.55, 52.37], [-0.03, 7.3, 52.22], [-11.95, 0.5, 51.62], [-11.91, 5.62, 51.41], [-2.42, 9.2, 49.48], [-2.38, 2.64, 49.17], [-0.88, 7.52, 48.65], [-0.81, 4.29, 48.4], [-0.03, 0.1, 48.36], [-2.28, 5.95, 47.41], [-12.02, 10.14, 47.36], [-12.07, 1.66, 47.11], [-0.15, 8.5, 46.59], [-0.18, 3.33, 46.28], [-0.46, 11.42, 44.45], [-0.49, 6.26, 44.15], [-2.01, 1.38, 43.62], [-2.06, 4.61, 43.38], [-11.81, 8.8, 43.31], [-0.6, 2.94, 42.38], [-13.27, 10.47, 42.33], [-13.21, 7.23, 42.09], [-11.7, 0.4, 41.56], [-11.66, 5.55, 41.25], [-2.42, 9.2, 39.44], [-2.38, 2.64, 39.12], [-0.88, 7.52, 38.6], [-0.81, 4.29, 38.35], [-0.03, 0.1, 38.31], [-2.28, 5.95, 37.36], [-12.02, 10.14, 37.31], [-12.07, 1.66, 37.06], [-0.15, 8.5, 36.54], [-0.18, 3.33, 36.24], [-0.84, 11.29, 34.1], [-0.87, 6.44, 33.89], [-2.4, 1.3, 33.48], [-2.47, 4.7, 33.43], [-12.21, 8.84, 32.7], [-0.97, 3.02, 32.47], [-0.18, 10.62, 31.86], [-0.24, 7.17, 31.68], [-11.98, 0.69, 31.52], [-12.01, 5.46, 31.09], [-5.21, 11.46, 54.49], [-5.21, 6.37, 54.31], [-6.78, 1.42, 53.71], [-6.79, 4.72, 53.54], [-3.09, 8.9, 53.35], [-5.34, 3.03, 52.58], [-4.57, 10.55, 52.37], [-4.51, 7.3, 52.22], [-2.98, 0.5, 51.62], [-2.95, 5.62, 51.41], [-6.9, 9.2, 49.48], [-6.87, 2.64, 49.17], [-5.36, 7.52, 48.65], [-5.29, 4.29, 48.4], [-4.51, 0.1, 48.36], [-6.76, 5.95, 47.41], [-3.05, 10.14, 47.36], [-3.11, 1.66, 47.11], [-4.63, 8.5, 46.59], [-4.66, 3.33, 46.28], [-4.94, 11.42, 44.45], [-4.97, 6.26, 44.15], [-6.5, 1.38, 43.62], [-6.54, 4.61, 43.38], [-2.85, 8.8, 43.31], [-5.08, 2.94, 42.38], [-4.31, 10.47, 42.33], [-4.25, 7.23, 42.09], [-2.73, 0.4, 41.56], [-2.7, 5.55, 41.25], [-6.9, 9.2, 39.44], [-6.87, 2.64, 39.12], [-5.36, 7.52, 38.6], [-5.29, 4.29, 38.35], [-4.51, 0.1, 38.31], [-6.76, 5.95, 37.36], [-3.05, 10.14, 37.31], [-3.11, 1.66, 37.06], [-4.63, 8.5, 36.54], [-4.66, 3.33, 36.24], [-5.3, 11.32, 34.16], [-5.27, 6.44, 34.15], [-6.89, 1.3, 33.54], [-6.82, 4.67, 33.69], [-3.2, 8.86, 32.8], [-5.46, 2.99, 32.5], [-4.7, 10.55, 31.93], [-4.77, 7.19, 31.92], [-3.12, 0.59, 31.31], [-3.3, 5.39, 31.28]], "relaxed_positions_A": [[-6.72, 8.78, 6.95], [-1.48, 11.71, 7.09], [-5.24, 5.85, 7.09], [-3.24, 0.09, 9.06], [-3.48, 5.76, 9.06], [-4.92, 9.76, 9.29], [-4.94, 2.08, 9.08], [-1.8, 7.8, 9.29], [-1.78, 3.77, 9.07], [-6.63, 0.12, 9.25], [-0.09, 5.73, 9.25], [-1.67, 0.01, 11.19], [-5.05, 5.84, 11.19], [-3.36, 8.79, 12.08], [-3.36, 2.93, 12.08], [-4.97, 0.0, 12.97], [-1.76, 5.86, 12.97], [-0.01, 0.0, 14.91], [-6.72, 5.86, 14.91], [-1.68, 9.67, 15.0], [-1.68, 2.04, 15.0], [-5.04, 7.9, 15.0], [-5.04, 3.82, 15.0], [-3.35, 0.0, 15.08], [-3.37, 5.86, 15.08], [-5.12, 0.0, 17.03], [-1.61, 5.86, 17.03], [-6.72, 8.79, 17.92], [-6.72, 2.93, 17.92], [-1.61, 0.0, 18.81], [-5.12, 5.86, 18.81], [-3.37, 0.0, 20.75], [-3.35, 5.86, 20.75], [-5.04, 9.67, 20.84], [-5.04, 2.04, 20.84], [-1.68, 7.9, 20.84], [-1.68, 3.82, 20.84], [-6.72, 0.0, 20.92], [-0.01, 5.86, 20.92], [-1.76, 0.0, 22.87], [-4.97, 5.86, 22.87], [-3.36, 8.79, 23.76], [-3.36, 2.93, 23.76], [-5.03, 0.02, 24.62], [-1.75, 5.84, 24.56], [-0.14, 11.62, 26.41], [-6.63, 5.96, 26.5], [-1.8, 9.64, 26.69], [-1.73, 2.0, 26.63], [-4.94, 7.92, 26.77], [-4.99, 3.88, 26.67], [-3.42, 11.68, 26.73], [-3.28, 5.9, 26.73], [-5.19, 0.06, 28.66], [-1.39, 5.84, 28.57], [-6.77, 3.02, 29.31], [-13.44, 8.78, 6.95], [-8.2, 11.71, 7.09], [-11.97, 5.85, 7.09], [-9.96, 0.09, 9.06], [-10.21, 5.76, 9.06], [-11.64, 9.76, 9.29], [-11.66, 2.08, 9.08], [-8.52, 7.8, 9.29], [-8.51, 3.77, 9.07], [-13.35, 0.12, 9.25], [-6.82, 5.73, 9.25], [-8.4, 0.01, 11.19], [-11.77, 5.84, 11.19], [-10.09, 8.79, 12.08], [-10.09, 2.93, 12.08], [-11.69, 0.0, 12.97], [-8.48, 5.86, 12.97], [-6.73, 0.0, 14.91], [-13.44, 5.86, 14.91], [-8.4, 9.67, 15.0], [-8.4, 2.04, 15.0], [-11.77, 7.9, 15.0], [-11.77, 3.82, 15.0], [-10.08, 0.0, 15.08], [-10.09, 5.86, 15.08], [-11.84, 0.0, 17.03], [-8.33, 5.86, 17.03], [-13.45, 8.79, 17.92], [-13.45, 2.93, 17.92], [-8.33, 0.0, 18.81], [-11.84, 5.86, 18.81], [-10.09, 0.0, 20.75], [-10.08, 5.86, 20.75], [-11.77, 9.67, 20.84], [-11.77, 2.04, 20.84], [-8.4, 7.9, 20.84], [-8.4, 3.82, 20.84], [-13.44, 0.0, 20.92], [-6.73, 5.86, 20.92], [-8.48, 0.0, 22.87], [-11.69, 5.86, 22.87], [-10.09, 8.79, 23.76], [-10.09, 2.93, 23.76], [-11.72, 0.0, 24.58], [-8.4, 5.85, 24.56], [-6.81, 11.64, 26.55], [-13.35, 5.92, 26.42], [-8.46, 9.65, 26.76], [-8.48, 1.99, 26.68], [-11.72, 7.92, 26.64], [-11.72, 3.83, 26.58], [-10.14, 11.64, 26.71], [-10.08, 5.9, 26.6], [-12.03, 11.53, 28.54], [-8.33, 5.94, 28.53], [-13.37, 2.88, 29.29], [-9.74, 11.55, 54.52], [-9.74, 6.46, 54.34], [-11.31, 1.51, 53.74], [-11.32, 4.8, 53.57], [-7.62, 8.99, 53.38], [-9.87, 3.12, 52.61], [-9.1, 10.64, 52.4], [-9.05, 7.39, 52.25], [-7.52, 0.59, 51.65], [-7.48, 5.71, 51.44], [-11.43, 9.29, 49.51], [-11.4, 2.73, 49.2], [-9.9, 7.61, 48.67], [-9.83, 4.38, 48.43], [-9.04, 0.19, 48.38], [-11.3, 6.04, 47.44], [-7.59, 10.23, 47.39], [-7.64, 1.75, 47.14], [-9.16, 8.59, 46.62], [-9.2, 3.42, 46.31], [-9.48, 11.51, 44.48], [-9.51, 6.35, 44.18], [-11.03, 1.47, 43.65], [-11.08, 4.7, 43.41], [-7.38, 8.89, 43.34], [-9.62, 3.03, 42.41], [-8.84, 10.56, 42.36], [-8.79, 7.32, 42.11], [-7.27, 0.49, 41.59], [-7.23, 5.64, 41.28], [-11.43, 9.29, 39.46], [-11.4, 2.73, 39.15], [-9.9, 7.61, 38.63], [-9.83, 4.38, 38.38], [-9.04, 0.19, 38.34], [-11.3, 6.04, 37.39], [-7.59, 10.23, 37.34], [-7.64, 1.75, 37.09], [-9.16, 8.59, 36.57], [-9.2, 3.42, 36.27], [-9.81, 11.31, 34.23], [-9.91, 6.45, 33.99], [-11.32, 1.41, 33.76], [-11.44, 4.72, 33.36], [-7.76, 8.85, 32.89], [-9.91, 3.01, 32.55], [-9.25, 10.55, 32.0], [-9.13, 7.13, 31.81], [-7.58, 0.52, 31.41], [-7.5, 5.36, 31.49], [-0.78, 11.55, 54.52], [-0.78, 6.46, 54.34], [-2.35, 1.51, 53.74], [-2.36, 4.8, 53.57], [-12.11, 8.99, 53.38], [-0.91, 3.12, 52.61], [-0.14, 10.64, 52.4], [-0.08, 7.39, 52.25], [-12.0, 0.59, 51.65], [-11.96, 5.71, 51.44], [-2.47, 9.29, 49.51], [-2.44, 2.73, 49.2], [-0.93, 7.61, 48.67], [-0.86, 4.38, 48.43], [-0.08, 0.19, 48.38], [-2.33, 6.04, 47.44], [-12.07, 10.23, 47.39], [-12.13, 1.75, 47.14], [-0.2, 8.59, 46.62], [-0.23, 3.42, 46.31], [-0.51, 11.51, 44.48], [-0.54, 6.35, 44.18], [-2.07, 1.47, 43.65], [-2.11, 4.7, 43.41], [-11.86, 8.89, 43.34], [-0.65, 3.03, 42.41], [-13.33, 10.56, 42.36], [-13.27, 7.32, 42.11], [-11.75, 0.49, 41.59], [-11.72, 5.64, 41.28], [-2.47, 9.29, 39.46], [-2.44, 2.73, 39.15], [-0.93, 7.61, 38.63], [-0.86, 4.38, 38.38], [-0.08, 0.19, 38.34], [-2.33, 6.04, 37.39], [-12.07, 10.23, 37.34], [-12.13, 1.75, 37.09], [-0.2, 8.59, 36.57], [-0.23, 3.42, 36.27], [-0.82, 11.28, 34.09], [-0.86, 6.43, 33.9], [-2.39, 1.3, 33.52], [-2.46, 4.7, 33.47], [-12.2, 8.84, 32.71], [-0.98, 3.01, 32.5], [-0.15, 10.63, 31.85], [-0.24, 7.16, 31.68], [-11.94, 0.69, 31.51], [-12.02, 5.44, 31.11], [-5.26, 11.55, 54.52], [-5.26, 6.46, 54.34], [-6.83, 1.51, 53.74], [-6.84, 4.8, 53.57], [-3.14, 8.99, 53.38], [-5.39, 3.12, 52.61], [-4.62, 10.64, 52.4], [-4.56, 7.39, 52.25], [-3.03, 0.59, 51.65], [-3.0, 5.71, 51.44], [-6.95, 9.29, 49.51], [-6.92, 2.73, 49.2], [-5.42, 7.61, 48.67], [-5.35, 4.38, 48.43], [-4.56, 0.19, 48.38], [-6.81, 6.04, 47.44], [-3.1, 10.23, 47.39], [-3.16, 1.75, 47.14], [-4.68, 8.59, 46.62], [-4.71, 3.42, 46.31], [-5.0, 11.51, 44.48], [-5.02, 6.35, 44.18], [-6.55, 1.47, 43.65], [-6.59, 4.7, 43.41], [-2.9, 8.89, 43.34], [-5.14, 3.03, 42.41], [-4.36, 10.56, 42.36], [-4.3, 7.32, 42.11], [-2.78, 0.49, 41.59], [-2.75, 5.64, 41.28], [-6.95, 9.29, 39.46], [-6.92, 2.73, 39.15], [-5.42, 7.61, 38.63], [-5.35, 4.38, 38.38], [-4.56, 0.19, 38.34], [-6.81, 6.04, 37.39], [-3.1, 10.23, 37.34], [-3.16, 1.75, 37.09], [-4.68, 8.59, 36.57], [-4.71, 3.42, 36.27], [-5.31, 11.31, 34.18], [-5.28, 6.45, 34.14], [-6.89, 1.31, 33.59], [-6.84, 4.69, 33.72], [-3.21, 8.86, 32.82], [-5.47, 3.0, 32.54], [-4.7, 10.57, 31.92], [-4.75, 7.2, 31.92], [-3.15, 0.62, 31.33], [-3.27, 5.4, 31.3]], "largest_force_eV_per_A": 0.037}, "notes_on_the_results": {"warnings": ["SrGa₂Te₄'s bare levels, and so the dipole, are those of its partly filled plane, and may be far from a real surface's. So may the line-up, where the crystals hardly bond."]}, "run_times": ["structure search with the learned potential PET-MAD and D3 (262 atoms): 461 s on 16 vCPUs (AMD EPYC).", "r²SCAN+rVV10 potentials and edges of a bulk crystal in our DFT code, 2 runs (14 to 20 atoms): 7 to 12 s each on 16 vCPUs (AMD EPYC, Intel Xeon).", "HSE06 band edges of a bulk crystal in our DFT code, 2 runs (14 to 20 atoms): 17 to 35 s each on 16 vCPUs (AMD EPYC).", "r²SCAN+rVV10 relaxation of a slab in our DFT code (262 atoms): 648 s on 60 vCPUs (Intel Xeon).", "r²SCAN+rVV10 single point of a slab in our DFT code (262 atoms): 378 s on 60 vCPUs (AMD EPYC).", "r²SCAN+rVV10 relaxation of a slab in our DFT code, 2 runs (112 to 150 atoms): 190 to 383 s each on 16 vCPUs (AMD EPYC, Intel Xeon).", "r²SCAN+rVV10 single point of a slab in our DFT code, 2 runs (112 to 150 atoms): 109 to 348 s each on 16 vCPUs (AMD EPYC, Intel Xeon).", "r²SCAN+rVV10 relaxation of a slab in our DFT code, with no result as it stopped with an error, 2 runs: 404 to 407 s each on 16 vCPUs (Intel Xeon).", "r²SCAN+rVV10 single point of a slab in our DFT code, with no result as it stopped with an error, 2 runs: 333 to 499 s each on 16 vCPUs (Intel Xeon)."]}